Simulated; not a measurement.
{"series": "Wet etching by HF₂⁻, with 3 further water molecules: Si–NHSiH₃, with NH₂ or H on the centre", "what_changes": "the number of H groups on the centre", "about": "These values are gathered from the members' own records, and the series may have further members that aren't given here. A pair of members is compared in the methods that have both. The methods disagree on it if two put it in opposite orders, each by more than any stated margin, and it's otherwise too close to tell if one is within that margin. Signs are counted likewise. A percentage is null where the mean size is within the margin. Agreement between methods doesn't show that they're right.", "quantities": [{"quantity": "the free-energy barrier at 25 °C, in kJ/mol, as the largest rise from the separate reactants, their complex or an intermediate", "methods_and_checks": ["Each cluster is a free molecule, whose name gives the bond that breaks after a dash, or as atoms 1 and 2 of its SMILES, and one step's rate isn't a film's etch rate. The functionals' values are def2-TZVPD single points by PySCF 2.15.1, in SMD water unless another continuum is named, on B3LYP-D4's structures, which a learned potential proposed, and with B3LYP-D4's vibrations. Any CCSD(T) is Psi4 1.11's DLPNO, with MP2's correction to the basis limit and ωB97M-V's solvation. The separate reactants are the cluster alone, and the etchant with its waters, each at 1 mol/L but for water, which is pure. Every method's barrier is along the path whose top is the lowest found by ωB97M-V, though it may start from a minimum beside that path, and every method's highest free energy is on that same path, which needn't be the lowest by the other methods. These calculations missed their check against measurements. ωB97M-V's barriers are 13 kJ/mol (17%) off on average for molecules in water, and order 49 of 53 clearly different pairs rightly, but its differences are about as far off as the measured ones are large. Against films' etch rates it's 27 kJ/mol (30%) off for Si, Ge and their compounds, and 44 (54%) too low for metals' oxides. It orders only 24 of 35 clear pairs of films rightly, and wrongly makes nitride faster than silica in dilute HF, and Ge slower than Si in H₂O₂."]}, {"quantity": "the path's highest free energy above the separate reactants at 25 °C, in kJ/mol", "methods_and_checks": ["Each cluster is a free molecule, whose name gives the bond that breaks after a dash, or as atoms 1 and 2 of its SMILES, and one step's rate isn't a film's etch rate. The functionals' values are def2-TZVPD single points by PySCF 2.15.1, in SMD water unless another continuum is named, on B3LYP-D4's structures, which a learned potential proposed, and with B3LYP-D4's vibrations. Any CCSD(T) is Psi4 1.11's DLPNO, with MP2's correction to the basis limit and ωB97M-V's solvation. The separate reactants are the cluster alone, and the etchant with its waters, each at 1 mol/L but for water, which is pure. Every method's barrier is along the path whose top is the lowest found by ωB97M-V, though it may start from a minimum beside that path, and every method's highest free energy is on that same path, which needn't be the lowest by the other methods. These calculations missed their check against measurements. ωB97M-V's barriers are 13 kJ/mol (17%) off on average for molecules in water, and order 49 of 53 clearly different pairs rightly, but its differences are about as far off as the measured ones are large. Against films' etch rates it's 27 kJ/mol (30%) off for Si, Ge and their compounds, and 44 (54%) too low for metals' oxides. It orders only 24 of 35 clear pairs of films rightly, and wrongly makes nitride faster than silica in dilute HF, and Ge slower than Si in H₂O₂."], "members": [{"member": "Si(NH₂)₃–NHSiH₃", "ωB97M-V": 50.3, "PBE0-D3(BJ)": 42.3, "r²SCAN-D4": 31.2, "LC-ωPBE-D3(BJ)": 47.6, "CCSD(T)": 58.0, "ωB97M-V in C-PCM": 62.1}, {"member": "SiH(NH₂)₂–NHSiH₃", "ωB97M-V": 44.9, "PBE0-D3(BJ)": 43.8, "r²SCAN-D4": 35.6, "LC-ωPBE-D3(BJ)": 46.3, "CCSD(T)": 53.2, "ωB97M-V in C-PCM": 56.8}, {"member": "SiH₂(NH₂)–NHSiH₃", "ωB97M-V": 46.0, "PBE0-D3(BJ)": 45.2, "r²SCAN-D4": 37.0, "LC-ωPBE-D3(BJ)": 46.9, "CCSD(T)": 55.5, "ωB97M-V in C-PCM": 55.4}, {"member": "SiH₃–NHSiH₃", "ωB97M-V": 54.5, "PBE0-D3(BJ)": 53.9, "r²SCAN-D4": 45.2, "LC-ωPBE-D3(BJ)": 57.0, "CCSD(T)": 62.5, "ωB97M-V in C-PCM": 58.6}], "agreement": {"margin": 4.0, "all methods": {"on_each_member's_sign": {"agree": 4, "disagree": 0}, "on_each_pair's_order": {"agree": 0, "disagree": 2, "too_close_to_tell": 4}}, "PBE0-D3(BJ) against ωB97M-V": {"on_each_member's_sign": {"agree": 4, "disagree": 0}, "on_each_pair's_order": {"agree": 3, "disagree": 0, "too_close_to_tell": 3}, "mean_difference": -2.62, "mean_absolute_difference_as_percent_of_the_mean_size": 5.4, "mean_absolute_difference_in_changes_between_members_as_percent_of_their_mean_size": 68.0}, "r²SCAN-D4 against ωB97M-V": {"on_each_member's_sign": {"agree": 4, "disagree": 0}, "on_each_pair's_order": {"agree": 3, "disagree": 2, "too_close_to_tell": 1}, "mean_difference": -11.7, "mean_absolute_difference_as_percent_of_the_mean_size": 23.9, "mean_absolute_difference_in_changes_between_members_as_percent_of_their_mean_size": 91.5}, "LC-ωPBE-D3(BJ) against ωB97M-V": {"on_each_member's_sign": {"agree": 4, "disagree": 0}, "on_each_pair's_order": {"agree": 3, "disagree": 0, "too_close_to_tell": 3}, "mean_difference": 0.525, "mean_absolute_difference_as_percent_of_the_mean_size": 3.8, "mean_absolute_difference_in_changes_between_members_as_percent_of_their_mean_size": 48.6}, "CCSD(T) against ωB97M-V": {"on_each_member's_sign": {"agree": 4, "disagree": 0}, "on_each_pair's_order": {"agree": 4, "disagree": 0, "too_close_to_tell": 2}, "mean_difference": 8.38, "mean_absolute_difference_as_percent_of_the_mean_size": 17.1, "mean_absolute_difference_in_changes_between_members_as_percent_of_their_mean_size": 17.2}, "ωB97M-V in C-PCM against ωB97M-V": {"on_each_member's_sign": {"agree": 4, "disagree": 0}, "on_each_pair's_order": {"agree": 2, "disagree": 0, "too_close_to_tell": 4}, "mean_difference": 9.3, "mean_absolute_difference_as_percent_of_the_mean_size": 19.0, "mean_absolute_difference_in_changes_between_members_as_percent_of_their_mean_size": 77.9}}}]}